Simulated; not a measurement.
{"series": "The (111) films of Au (fcc), with Cl on the upper face", "what_changes": "the thickness", "about": "These values are gathered from the members' own records, and the series may have further members that aren't given here. A pair of members is compared in the methods that have both. The methods disagree on it if two put it in opposite orders, each by more than any stated margin, and it's otherwise too close to tell if one is within that margin. Signs are counted likewise. A percentage is null where the mean size is within the margin. Agreement between methods doesn't show that they're right.", "quantities": [{"quantity": "the ballistic conductance per area along [10-1], in 1/(fΩ m²)", "methods_and_checks": ["Plane-wave DFT in VASP, for perfect, free-standing cuts through the crystal, relaxed in r²SCAN, and scaled to each other method's lattice. The cover has one atom in every 2 repeats of the bare film, or 6.8 per nm². It's perfectly ordered, so it changes the bands but scatters nothing. Its atoms lie 2.9 Å apart, in rows that are 5.1 Å apart and run at 60° to [10-1] and 30° to [1-21]. PBEsol+SOC has spin–orbit coupling. Sizes are nominal. The ballistic conductance counts the open channels at 300 K, and isn't a resistivity. It hasn't been checked against measurements."], "members": [{"member": "0.71 nm, of Au6Cl", "note": "Cl atoms this close in their rows probably repel one another, so they bind more weakly than in a sparser cover, and their overlap may be much of the change in conductance.", "r²SCAN": 0.651, "PBEsol": 0.701, "RPBE": 0.639, "PBEsol+SOC": 0.666}, {"member": "1.19 nm, of Au10Cl", "note": "Cl atoms this close in their rows probably repel one another, so they bind more weakly than in a sparser cover, and their overlap may be much of the change in conductance.", "r²SCAN": 0.685, "PBEsol": 0.711, "RPBE": 0.661, "PBEsol+SOC": 0.672}], "agreement": {"margin": 0.03, "all methods": {"on_each_member's_sign": {"agree": 2, "disagree": 0}, "on_each_pair's_order": {"agree": 0, "disagree": 0, "too_close_to_tell": 1}}, "PBEsol against r²SCAN": {"on_each_member's_sign": {"agree": 2, "disagree": 0}, "on_each_pair's_order": {"agree": 0, "disagree": 0, "too_close_to_tell": 1}, "mean_difference": 0.038, "mean_absolute_difference_as_percent_of_the_mean_size": 5.7, "mean_absolute_difference_in_changes_between_members_as_percent_of_their_mean_size": 70.6}, "RPBE against r²SCAN": {"on_each_member's_sign": {"agree": 2, "disagree": 0}, "on_each_pair's_order": {"agree": 0, "disagree": 0, "too_close_to_tell": 1}, "mean_difference": -0.018, "mean_absolute_difference_as_percent_of_the_mean_size": 2.7, "mean_absolute_difference_in_changes_between_members_as_percent_of_their_mean_size": 35.3}, "PBEsol+SOC against r²SCAN": {"on_each_member's_sign": {"agree": 2, "disagree": 0}, "on_each_pair's_order": {"agree": 0, "disagree": 0, "too_close_to_tell": 1}, "mean_difference": 0.001, "mean_absolute_difference_as_percent_of_the_mean_size": 2.1, "mean_absolute_difference_in_changes_between_members_as_percent_of_their_mean_size": 82.4}}}, {"quantity": "the ballistic conductance per area along [1-21], in 1/(fΩ m²)", "methods_and_checks": ["Plane-wave DFT in VASP, for perfect, free-standing cuts through the crystal, relaxed in r²SCAN, and scaled to each other method's lattice. The cover has one atom in every 2 repeats of the bare film, or 6.8 per nm². It's perfectly ordered, so it changes the bands but scatters nothing. Its atoms lie 2.9 Å apart, in rows that are 5.1 Å apart and run at 60° to [10-1] and 30° to [1-21]. PBEsol+SOC has spin–orbit coupling. Sizes are nominal. The ballistic conductance counts the open channels at 300 K, and isn't a resistivity. It hasn't been checked against measurements."], "members": [{"member": "0.71 nm, of Au6Cl", "note": "Cl atoms this close in their rows probably repel one another, so they bind more weakly than in a sparser cover, and their overlap may be much of the change in conductance.", "r²SCAN": 0.776, "PBEsol": 0.84, "RPBE": 0.757, "PBEsol+SOC": 0.794}, {"member": "1.19 nm, of Au10Cl", "note": "Cl atoms this close in their rows probably repel one another, so they bind more weakly than in a sparser cover, and their overlap may be much of the change in conductance.", "r²SCAN": 0.742, "PBEsol": 0.781, "RPBE": 0.731, "PBEsol+SOC": 0.735}], "agreement": {"margin": 0.03, "all methods": {"on_each_member's_sign": {"agree": 2, "disagree": 0}, "on_each_pair's_order": {"agree": 0, "disagree": 0, "too_close_to_tell": 1}}, "PBEsol against r²SCAN": {"on_each_member's_sign": {"agree": 2, "disagree": 0}, "on_each_pair's_order": {"agree": 1, "disagree": 0}, "mean_difference": 0.0515, "mean_absolute_difference_as_percent_of_the_mean_size": 6.8, "mean_absolute_difference_in_changes_between_members_as_percent_of_their_mean_size": 73.5}, "RPBE against r²SCAN": {"on_each_member's_sign": {"agree": 2, "disagree": 0}, "on_each_pair's_order": {"agree": 0, "disagree": 0, "too_close_to_tell": 1}, "mean_difference": -0.015, "mean_absolute_difference_as_percent_of_the_mean_size": 2.0, "mean_absolute_difference_in_changes_between_members_as_percent_of_their_mean_size": 23.5}, "PBEsol+SOC against r²SCAN": {"on_each_member's_sign": {"agree": 2, "disagree": 0}, "on_each_pair's_order": {"agree": 1, "disagree": 0}, "mean_difference": 0.0055, "mean_absolute_difference_as_percent_of_the_mean_size": 1.6, "mean_absolute_difference_in_changes_between_members_as_percent_of_their_mean_size": 73.5}}}, {"quantity": "the adsorption energy over half a molecule, in eV", "methods_and_checks": ["Plane-wave DFT in VASP, for perfect, free-standing cuts through the crystal, relaxed in r²SCAN, and scaled to each other method's lattice. The cover has one atom in every 2 repeats of the bare film, or 6.8 per nm². It's perfectly ordered, so it changes the bands but scatters nothing. Its atoms lie 2.9 Å apart, in rows that are 5.1 Å apart and run at 60° to [10-1] and 30° to [1-21]. PBEsol+SOC has spin–orbit coupling. Sizes are nominal. The ballistic conductance counts the open channels at 300 K, and isn't a resistivity. It hasn't been checked against measurements."], "members": [{"member": "0.71 nm, of Au6Cl", "note": "Cl atoms this close in their rows probably repel one another, so they bind more weakly than in a sparser cover, and their overlap may be much of the change in conductance.", "r²SCAN": -0.65, "PBEsol": -0.62, "RPBE": -0.26}, {"member": "1.19 nm, of Au10Cl", "note": "Cl atoms this close in their rows probably repel one another, so they bind more weakly than in a sparser cover, and their overlap may be much of the change in conductance.", "r²SCAN": -0.65, "PBEsol": -0.61, "RPBE": -0.25}], "agreement": {"margin": 0.03, "all methods": {"on_each_member's_sign": {"agree": 2, "disagree": 0}, "on_each_pair's_order": {"agree": 0, "disagree": 0, "too_close_to_tell": 1}}, "PBEsol against r²SCAN": {"on_each_member's_sign": {"agree": 2, "disagree": 0}, "on_each_pair's_order": {"agree": 0, "disagree": 0, "too_close_to_tell": 1}, "mean_difference": 0.035, "mean_absolute_difference_as_percent_of_the_mean_size": 5.4, "mean_absolute_difference_in_changes_between_members_as_percent_of_their_mean_size": null}, "RPBE against r²SCAN": {"on_each_member's_sign": {"agree": 2, "disagree": 0}, "on_each_pair's_order": {"agree": 0, "disagree": 0, "too_close_to_tell": 1}, "mean_difference": 0.395, "mean_absolute_difference_as_percent_of_the_mean_size": 60.8, "mean_absolute_difference_in_changes_between_members_as_percent_of_their_mean_size": null}}}]}